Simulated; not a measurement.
{"material": "amorphous Ge₃₁Si₁₁Sb₁₀S₄₈", "family": "chalcogenide glasses", "design": {"Ge": 31, "As": 0, "Sb": 10, "Si": 11, "Ga": 0, "chalcogens": {"S": 100}}, "nominal_atomic_percent": {"Ge": 31, "Si": 11, "Sb": 10, "S": 48.0}, "method": "One small cell of this glass, which a learned potential quenched from the melt. r²SCAN-D3 in the DFT code relaxed the atoms without spin, in a cell whose volume the potential had set, and HSE06 was run on the result. A gap lies between a cell's highest filled and lowest empty levels at Γ. The gap without tail states leaves about four orbitals per hundred atoms out of each band. The formation energy is from the elements' crystals, with no correction. The quench is many orders of magnitude faster than any real melt's, and the glass has no hydrogen or pores, so a deposited film may be denser or lighter. This composition may crystallise or unmix when it is really melted. In tests r²SCAN-D3 lowered the potential's resting cells by 20 to 75 meV/atom, so the potential's structures are approximate.", "check_against_measurements": "None of these values has been checked against measurements.", "atoms_in_the_cell": {"Ge": 25, "S": 39, "Sb": 8, "Si": 9}, "shows_crystalline_order": false, "formation_energy_ev_per_atom": -0.262, "r2scan_gap_ev": 0.749, "r2scan_gap_without_tail_states_ev": 1.757, "hse06_gap_ev": 1.045, "hse06_gap_without_tail_states_ev": 2.176, "relaxation": {"converged": true, "steps": 19, "energy_change_ev": -2.257, "largest_force_left_ev_per_angstrom": 0.066}, "structure_from_the_learned_potential": {"cubic_cell_side_angstrom": 12.938, "positions_angstrom": {"Ge": [[3.908, 11.44, 3.359], [12.632, 4.37, 9.104], [3.096, 5.498, 10.313], [7.192, 2.732, 2.988], [0.101, 7.8, 11.157], [11.005, 11.601, 10.239], [10.421, 9.184, 2.216], [5.669, 4.962, 0.66], [7.92, 7.889, 7.269], [0.614, 9.641, 3.583], [0.255, 6.872, 3.459], [12.765, 4.046, 12.736], [5.434, 3.053, 10.007], [2.468, 10.468, 7.822], [11.426, 2.117, 11.749], [2.804, 1.418, 0.808], [1.718, 5.469, 6.373], [5.841, 6.583, 7.873], [2.476, 10.208, 5.214], [1.994, 12.775, 11.976], [3.716, 8.159, 7.908], [3.879, 6.038, 2.168], [0.557, 4.195, 3.305], [3.87, 11.243, 12.488], [3.707, 6.022, 4.879]], "S": [[11.156, 9.897, 5.891], [4.676, 8.196, 1.997], [1.338, 3.104, 1.378], [10.896, 7.022, 3.107], [3.782, 8.281, 5.518], [11.891, 9.125, 9.494], [2.609, 0.599, 9.913], [10.725, 1.708, 2.678], [8.864, 11.463, 4.141], [2.483, 0.451, 3.034], [10.953, 0.547, 6.002], [3.227, 2.197, 6.039], [6.018, 6.278, 11.794], [5.338, 12.725, 4.625], [4.892, 2.971, 3.248], [8.675, 8.127, 10.6], [9.175, 11.201, 11.629], [11.485, 8.756, 0.005], [3.451, 9.122, 11.814], [10.427, 4.005, 4.994], [5.119, 11.555, 1.382], [8.392, 8.771, 1.062], [1.271, 4.008, 10.898], [11.495, 2.354, 9.523], [1.971, 6.667, 8.406], [8.129, 8.109, 4.987], [12.421, 11.751, 3.324], [5.991, 1.25, 8.794], [5.563, 11.886, 11.133], [11.381, 6.044, 10.688], [7.873, 1.776, 4.935], [5.588, 5.351, 5.979], [2.06, 6.607, 0.758], [4.529, 11.449, 7.837], [0.088, 6.867, 5.746], [3.707, 3.836, 8.853], [9.91, 6.786, 7.676], [8.154, 10.158, 7.5], [1.659, 10.088, 1.534]], "Sb": [[0.88, 2.954, 5.743], [12.298, 12.6, 12.465], [8.907, 3.109, 12.185], [7.149, 5.1, 9.94], [9.907, 5.194, 1.109], [7.518, 5.36, 2.61], [7.499, 1.188, 0.808], [5.148, 2.472, 12.665]], "Si": [[10.418, 7.581, 9.539], [9.962, 1.935, 4.68], [4.568, 12.776, 9.502], [11.136, 3.827, 2.954], [9.503, 9.202, 12.275], [10.918, 11.692, 4.774], [9.025, 9.901, 5.593], [2.938, 8.529, 0.835], [4.014, 1.365, 4.273]]}}, "structure_relaxed_by_dft": {"cubic_cell_side_angstrom": 12.938, "positions_angstrom": {"Ge": [[3.692, 11.488, 3.284], [12.355, 4.125, 8.679], [2.886, 5.477, 10.265], [7.183, 2.548, 3.267], [12.843, 7.834, 10.902], [10.913, 11.619, 9.62], [10.63, 9.198, 2.098], [5.928, 4.961, 1.108], [7.501, 8.364, 7.136], [0.473, 9.592, 3.43], [0.095, 6.945, 3.438], [12.727, 4.097, 12.351], [5.674, 3.029, 10.392], [2.492, 10.709, 7.772], [11.351, 2.044, 11.505], [2.684, 1.345, 0.746], [1.831, 5.443, 6.179], [5.743, 6.785, 8.157], [2.316, 10.162, 5.093], [1.938, 12.652, 11.857], [3.698, 8.329, 7.796], [4.143, 6.198, 2.344], [0.843, 4.103, 3.192], [3.845, 11.127, 12.365], [3.845, 6.196, 4.913]], "S": [[11.127, 9.912, 5.803], [4.717, 8.378, 2.126], [0.926, 2.734, 1.1], [10.722, 7.102, 3.183], [3.871, 8.453, 5.447], [11.713, 9.236, 9.291], [2.844, 0.702, 10.015], [10.585, 1.666, 2.782], [9.104, 11.55, 3.896], [2.485, 0.631, 2.978], [11.064, 0.51, 6.069], [2.967, 1.502, 6.219], [6.392, 6.096, 12.179], [5.341, 12.588, 4.463], [4.972, 3.065, 3.747], [8.521, 8.26, 10.553], [9.38, 11.43, 11.473], [11.45, 8.776, 12.669], [3.556, 8.957, 11.819], [10.511, 3.926, 5.134], [4.926, 11.482, 1.393], [8.469, 9.107, 1.027], [1.061, 3.815, 10.398], [10.904, 2.46, 9.319], [2.062, 6.545, 8.221], [7.792, 8.497, 4.857], [12.706, 11.855, 3.406], [6.26, 1.281, 9.129], [5.653, 11.752, 11.213], [11.287, 6.137, 10.234], [7.908, 1.638, 5.204], [5.666, 5.659, 6.095], [2.37, 6.38, 0.921], [4.663, 11.537, 7.822], [12.918, 6.617, 5.708], [4.163, 3.951, 9.075], [9.456, 7.065, 7.467], [8.158, 10.559, 7.389], [1.546, 9.909, 1.365]], "Sb": [[0.943, 2.923, 5.926], [11.997, 12.338, 12.073], [9.036, 2.848, 12.717], [7.785, 4.6, 10.769], [10.041, 5.205, 1.343], [7.765, 5.129, 3.027], [7.232, 0.961, 1.029], [5.087, 2.57, 0.121]], "Si": [[10.161, 7.708, 9.306], [9.973, 1.88, 4.831], [4.746, 12.75, 9.556], [11.325, 3.703, 3.114], [9.463, 9.374, 12.143], [11.084, 11.744, 4.726], [8.974, 10.115, 5.486], [2.99, 8.416, 0.862], [4.042, 1.3, 4.414]]}}, "run_times": ["a learned potential's quench at 0.5 K/ps in LAMMPS, 4 melts to a run, 4 runs (400 atoms): 6,923 to 10,221 s each on 4 vCPUs (AMD EPYC).", "a learned potential's quench of 6 small cells in LAMMPS (81 atoms): 407 s on 4 vCPUs (AMD EPYC).", "r²SCAN-D3 relaxation, 6 runs (80 to 81 atoms): 52 to 307 s each on 16 vCPUs (AMD EPYC, Intel Xeon).", "r²SCAN-D3 single point, 6 runs (80 to 81 atoms): 10 to 23 s each on 16 vCPUs (Intel Xeon).", "HSE06 single point, 6 runs (80 to 81 atoms): 16 to 53 s each on 16 vCPUs (AMD EPYC, Intel Xeon)."]}